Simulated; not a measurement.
{"reaction": "Rh(Me-amd)(CO)2 + CH3OH → Rh(CH3O)(CO)2 + HMe-amd", "what": "Protolysis in the gas: the CH3O of CH3OH takes the place of Me-amd on Rh, and that leaves with its H.", "abbreviations": {"HMe-amd": "N,N'-dimethylacetamidine, C4H10N2", "Me-amd": "N,N'-dimethylacetamidinate, C4H9N2"}, "about": "One reaction of two uncharged molecules in the gas. The first is a precursor for atomic layer or chemical vapour deposition, a fragment of one or the product of its earlier exchanges, and the other a co-reactant, etchant, by-product or radical that it may meet. Such reactions run where doses overlap, and are only analogues of those on a surface. The reaction was listed by rule, so the same pair may react faster in another way, and its molecules may never have been made. Each is taken as a monomer, though some, such as BH3 and many of Al's, dimerise. Formulas show which atoms are joined, and no multiple bonds.", "method": {"program": "PySCF 2.15.1, in Gaussian basis sets with density fitting. Elements beyond Kr have scalar-relativistic core potentials, and lighter ones no relativity.", "search": "The learned potential OrbMol-v2 searched each molecule's shapes, conformers and spins. It sought the path from random guesses with the bonds half made, and by drawing the free molecules together, and followed each saddle down on both sides. Isomers of one complex are taken to interconvert freely.", "structures": "The lowest few forms of each molecule and the lowest path's saddles were relaxed in ωB97X-D3(BJ), in def2-TZVP with def2-SVP on C and H. So were that path's intermediates, and the reactants' complex and the deepest one where the potential binds them by over 34 kJ/mol, in one whole spin. That functional also gave the harmonic vibrations (by finite differences), the dipoles, the Mayer bond orders and the Hirshfeld charges, whose free atoms are spherical, spin-restricted Hartree–Fock ones.", "energies": "Single points on those structures in def2-TZVPD, with no counterpoise correction. ωB97M-V is the main method, and each molecule has the spin that is lowest in it. Open shells are unrestricted, and so is a singlet saddle, pair's complex or molecule with a partly filled d shell, where ωB97X-D3(BJ) finds that lower. Those states were tested for stability only in that functional, from which the others start. The d⁰ molecules of Cr, Ru and Os were tested too, unless a doubt says otherwise, but are taken as open shells only where all four functionals prefer that by 8 kJ/mol or more, since exact exchange favours it. Other singlet molecules are restricted and untested. r²SCAN has no exact exchange, and usually puts barriers too low. Spin–orbit coupling is left out, but for the levels of free O, OH and halogen atoms, which are from separate first-order PBE0 runs in our DFT code.", "thermal_terms": "Ideal gases at 1 bar, of rigid rotors with unscaled harmonic vibrations, each in one conformer. The entropy of modes under about 100 cm⁻¹ is damped by Grimme's formula. All the methods share these terms.", "rates": "Transition-state theory from the free reactants over each saddle, with Eckart's tunnelling. That is in series with their meeting, as hard spheres 5 Å across, and with the products' parting, by detailed balance with such a meeting (or for a single product, with its falling apart at kT/h). They're forward rates, in the limit of high pressure, with any complex in a steady state. An error of 10 kJ/mol changes one eightfold at 300 °C. The shared entropies' error can be tenfold too, and isn't in the spread."}, "known_errors": ["Against measurements on small molecules, ωB97M-V missed three of our five marks. Its reaction enthalpies are off by 7 kJ/mol on average (8%) in 27 cases with no transition metal, which passed, and by 20 (24%) in 14 with one, which missed. Its 16 rates of abstraction are off threefold on average, which passed. Its 12 other rates are off twentyfold, and their changes between like cases by 106%, which missed. The worst are its only two of transition metals: Ti(NMe2)4 with NH3 is ten million times too slow, for no known reason, and Fe(CO)4 with H2, which changes spin, 20,000 times too fast. Its 20 activation energies are off by 7 kJ/mol (42%), which missed. In that order CCSD(T), which lacks that Ti case, is off by 6%, 16%, elevenfold, eightfold and 21%. Four more cases have no calculated rate. Nearly all the rates are of silanes and germanes, and none is of Mo, W, Ru, Rh or Ir, nor of an exchange between centres, a silylation, an addition to an oxo or a transfer of O.", "In 47 random cases with a rate, most of them small, a separate search from other random starts gave one over ten times higher in 1 (2%), by 300,000 times, and over ten times lower in 2.", "DFT refines only the potential's lowest saddle for a stage, unless that fails. "], "molecules": {"Rh(Me-amd)(CO)2": {"spin": "singlet", "reacting_bonds": ["Rh–N 2.07 Å, order 0.47; summed over that group's 2 donor atoms, 0.93"], "charges_e": ["Rh +0.22"], "dipole_D": 3.68, "symmetry_number": 1}, "CH3OH": {"spin": "singlet", "reacting_bonds": ["H–O 0.96 Å, order 0.98"], "dipole_D": 1.78, "symmetry_number": 1}, "Rh(CH3O)(CO)2": {"search": "This form is from a further search, which started from a like molecule's form. It's 20 kJ/mol under the first search's in ωB97M-V, from which the path was sought.", "spin": "singlet", "reacting_bonds": ["Rh–O 1.98 Å, order 0.59"], "charges_e": ["Rh +0.22"], "dipole_D": 2.17, "symmetry_number": 1}, "HMe-amd": {"spin": "singlet", "reacting_bonds": ["H–N 1.00 Å, order 0.97"], "dipole_D": 2.53, "symmetry_number": 1}}, "reaction_enthalpy_at_298_K_kJ_mol": {"ωB97M-V": 101.1, "PW6B95-D3(BJ)": 99.2, "PBE0-D3(BJ)": 102.3, "r²SCAN-D4": 98.2, "range": "4.1 kJ/mol, 4% of their mean size", "signs": "agree"}, "of_which_zero_point_kJ_mol": -1.4, "reaction_entropy_at_298_K_J_mol_K": 15.3, "ωB97M-V_reaction_free_energy_at_1_bar_kJ_mol": {"100 °C": 94.6, "200 °C": 91.8, "300 °C": 88.8, "400 °C": 85.6}, "paths": [{"whole_spin": "singlet", "tries": 64, "path": "The lowest found. A lower one may exist.", "stages": [{"saddle_between": "the reactants' complex and the products' complex, by descents on the potential, whose saddle is like this one", "imaginary_mode_cm-1": "109i", "enthalpy_over_the_free_reactants_at_298_K_kJ_mol": {"ωB97M-V": 15.0, "PW6B95-D3(BJ)": 19.9, "PBE0-D3(BJ)": 16.8, "r²SCAN-D4": 9.7, "range": "10.2 kJ/mol, 66% of their mean size", "signs": "agree"}, "of_which_zero_point_kJ_mol": 5.1, "entropy_at_298_K_J_mol_K": -173.3, "parting": ["Rh–N 2.06 Å, order 0.41; summed over that group's 2 donor atoms, 0.61", "H–O 0.99 Å, order 0.90"], "forming": ["Rh–O 2.40 Å, order 0.21", "H–N 1.78 Å, order 0.06"], "charge_on_the_first_reactants_atoms_e": -0.01, "structure_Å": "Rh 0.00 0.00 0.00; C 1.86 -0.35 2.57; H 2.65 -0.63 1.86; H 2.32 0.28 3.35; H 1.49 -1.27 3.05; N 0.82 0.37 1.85; C -0.21 0.96 2.45; C -0.41 0.94 3.95; H 0.47 0.58 4.49; H -1.26 0.29 4.19; H -0.66 1.95 4.31; N -1.08 1.51 1.62; C -2.36 1.98 2.12; H -2.96 1.17 2.57; H -2.26 2.78 2.87; H -2.94 2.38 1.27; C -0.86 -0.15 -1.66; O -1.37 -0.22 -2.68; C 0.50 -1.75 -0.04; O 0.82 -2.85 -0.02; C 1.60 2.84 -0.31; H 2.20 2.57 -1.19; H 1.58 3.94 -0.22; H 2.07 2.40 0.59; O 0.29 2.32 -0.51; H -0.23 2.40 0.33"}], "lowest_complexes_found": [{"what": "the products' complex", "enthalpy_over_the_free_reactants_at_298_K_kJ_mol": {"ωB97M-V": -42.4, "PW6B95-D3(BJ)": -36.8, "PBE0-D3(BJ)": -43.5, "r²SCAN-D4": -52.2, "range": "15.4 kJ/mol, 35% of their mean size", "signs": "agree"}, "entropy_at_298_K_J_mol_K": -170.1, "parting": ["Rh–N 2.13 Å, order 0.34", "H–O 1.65 Å, order 0.16"], "forming": ["Rh–O 2.01 Å, order 0.50", "H–N 1.04 Å, order 0.88"], "charge_on_the_first_reactants_atoms_e": 0.21}]}], "rates": {"°C": [200, 300], "log10_rate_constant_cm3_per_molecule_and_s": {"PW6B95-D3(BJ)": [-22.5, -19.4, -17.5, -16.7], "PBE0-D3(BJ)": [-22.9, -19.8, -17.7, -16.6], "r²SCAN-D4": [-22.4, -19.3, -17.3, -16.1]}, "ωB97M-V_log10_chance_per_collision": [-13.4, -10.3, -8.3, -7.2], "ωB97M-V_limited_at_300_°C_by": "the products' parting, so this is only a ceiling, and the need to line up can make the real rate far lower", "ωB97M-V_tunnelling_factor_at_the_highest_saddle": [1.0, 1.0, 1.0, 1.0]}, "run_times": ["search over shapes, conformers and spins, with the learned potential OrbMol-v2, 4 runs (6 to 20 atoms): 12 to 113 s each on 4 vCPUs (AMD EPYC, Intel Xeon).", "ωB97X-D3(BJ) relaxations and vibrations, and single points in four functionals, in PySCF, 2 runs (10 to 20 atoms): 296 to 1,319 s each on 16 vCPUs (AMD EPYC).", "ωB97X-D3(BJ) relaxations and vibrations, and single points in four functionals, in PySCF (6 atoms): 31 s on 4 vCPUs (AMD EPYC).", "ωB97X-D3(BJ) relaxations and vibrations, and single points in four functionals, in PySCF, 2 runs (10 to 16 atoms): 391 to 518 s each on 8 vCPUs (AMD EPYC, Intel Xeon).", "search for a reaction's path, with the learned potential OrbMol-v2 (26 atoms): 721 s on 16 vCPUs (Intel Xeon).", "ωB97X-D3(BJ) saddle search and vibrations, and single points in four functionals, in PySCF (26 atoms): 2,833 s on 16 vCPUs (Intel Xeon).", "ωB97X-D3(BJ) relaxation of a complex, its vibrations, and single points in four functionals, in PySCF (26 atoms): 3,636 s on 16 vCPUs (Intel Xeon)."]}